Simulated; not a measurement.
{"formula": "LaCm2N3", "space_group": "C2/m", "property": "Bader charges", "method": {"name": "r²SCAN, with Bader's analysis of the density", "program": "our DFT code", "known_error": "In our tests on over 100 crystals, our DFT code's and VASP's mean charges of an element differed by 0.01 e in the median, and by about 0.3 e at most, in perchlorates, where our DFT code's match a calculation with all the electrons."}, "notes": ["A Bader charge is not an oxidation state: in a salt it's usually smaller, and in an alloy it also counts how the atoms share the space.", "Our own script averages the atoms' charges, and gives any maximum of the density on a bond between two like atoms of a non-metal or metalloid to those atoms.", "Electrons between the atoms, as in an electride, count as an atom's unless the density has a maximum there.", "The values leave out spin–orbit coupling.", "The remaining notes are on the crystal's structure and ground state.", "Nearly all the compounds of Cm from which the hull is built are copies of like elements' compounds, so a missing competing phase is likelier than usual.", "r²SCAN can choose the wrong magnetic order in a metal."], "caution": "The crystal's structure or ground state is in some doubt; see the notes after the results.", "values": {"mean_charges_e": {"La": 1.77, "Cm": 1.77, "N": -1.77}, "mean_basin_volumes_Å3": {"La": 19.1, "Cm": 18.1, "N": 15.2}}, "structure": {"cell": {"a": 6.275, "b": 10.87, "c": 6.28, "beta": 109.44}, "sites": [["La", "4g", 0, 0.333, 0], ["Cm", "2a", 0, 0, 0], ["Cm", "2d", 0, 0.5, 0.5], ["Cm", "4h", 0, 0.1648, 0.5], ["N", "4i", 0.2387, 0, 0.7414], ["N", "8j", 0.2479, 0.1622, 0.2568]], "relaxed_in": "r²SCAN", "starting_structure": "a guess, made by putting other elements into another crystal's structure, with its cell estimated from like compounds, by learned potentials and a fit to DFT's volumes"}, "ground_state": {"method": "r²SCAN", "program": "our DFT code", "energy_above_hull_meV_per_atom": 22, "magnetic_order": "ferromagnetic"}, "notes_on_the_results": {"notes": ["The remaining notes are on the crystal's structure and ground state.", "The ground state's bands, in r²SCAN, touch or overlap only slightly, and that functional can close a real gap."]}, "run_times": {"this_property": ["Our DFT code, r²SCAN single point with Bader charges (12 atoms, 8×8×8 k-mesh, spin-polarised): 35 s on 16 vCPUs (AMD EPYC)."]}}